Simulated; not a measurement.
{"subject": "Diffusion of H along the Σ3 (112)[1-10] symmetric tilt boundary of Rh (fcc)", "series": ["Solutes and the host's own atoms diffusing along the Σ3 (112)[1-10] symmetric tilt boundary of Rh (fcc), in which the moving element changes", "Diffusion of H along grain boundaries of Rh (fcc), in which the boundary changes", "Diffusion of H along the Σ3 (112)[1-10] symmetric tilt boundary of metals, in which the host changes"], "method": "Plane-wave PAW r²SCAN, at a cutoff of 510 eV, with no spin–orbit coupling, zero-point energy, tunnelling or entropy. The periodic cell has 128 sites and one defect, 8.5 Å from its images. Its size is fixed, as are the atoms at its second boundary, 12.6 Å away. The perfect crystal's cell has 108 sites, and meshes that are about as dense. A learned potential proposed the defect's forms and the hops between them, some of several atoms at once, within about 4.5 Å of the boundary. An optimiser of ours then relaxed on r²SCAN's forces the forms that might be lowest, and the forms and saddles of the lowest routes, aiming at 0.03 eV/Å, on 5 k-points and with a Gaussian smearing of 0.25 eV. Those runs had no spin. Hops in which atoms pass from site to site in a ring round the cell were left out. Each relaxed hop was traced from end to end, in steps that move no atom by more than about 0.7 Å, so a short one may have no points but its ends and its top. No frequencies were calculated. Each energy is a single point on 33 k-points, with a search for lower electronic states, extrapolated from a smearing of 0.15 eV. There the program solves a few k-points and interpolates to the rest, and the search's trials take a coarser mesh. The other methods are such single points on r²SCAN's deciding structures, on 33 k-points, scaled to their own volume of Rh: PBEsol (480 eV, lengths × 0.9943) and RPBE (480 eV, lengths × 1.0142). Lengths, charges and moments are r²SCAN's. A route is a chain of hops that carries H on without end, at least partly along the named direction, and its migration barrier is its highest point over that defect's lowest form. Each activation energy counts from the lowest state in its own cell, so where the boundary binds the mover it can have a higher one than the crystal and still carry more. An activation energy adds the cost of forming that defect from the lowest state of H in the same cell, with the host's atoms taken from or given to the perfect crystal. H was made to travel only as an interstitial.", "known_errors": "In random cases without a gap, a second search, twice as hard and on another potential, changed the easiest direction's value by 0.03 eV on average (2% of the mean value), and by over 0.1 eV in 4 of 32, and the other direction's by 0.02 eV on average (1% of the mean value), and by over 0.1 eV in 3 of 32. In tests, mostly of metals' grain boundaries, a new search in a cell of about twice the area changed the easiest direction's value by 0.15 eV on average (8% of the mean value), and by over 0.1 eV in 7 of 12, and the other direction's by 0.13 eV on average (6% of the mean value), and by over 0.1 eV in 3 of 11. One ordered boundary or interface at 0 K isn't a real one, which is more disordered and has many routes.", "lab_check": "This sort missed its lab check, of activation energies in metals. Differences between guests in one metal were off by 0.41 eV, or 148% of their measured size. Differences between metals' self-diffusion were off by 0.50 eV, or 54% of their measured size. Most guests' measurements are of the triple product, which includes segregation, and were compared with the route's top over the guest in the perfect crystal. The median of three of our higher-energy boundaries stood for a polycrystal. Each was taken in its easiest direction, though a real polycrystal needs the harder ones too.", "clean_boundary": {"method": "r²SCAN", "crystal": "fcc", "sigma": 3, "disorientation_deg": 60.0, "energy_J_m2": 0.969, "excess_volume_A": 0.21, "work_of_separation_J_m2": 4.25, "roomiest_hole_radius_A": 2.03, "roomiest_hole_radius_in_the_bulk_A": 1.9, "repeat_in_coincidence_cells": 1, "found_by": "A search of 2,551 trials on interatomic potentials, ranked by the learned PET-MAD, varied the grains' slide, the boundary's number of atoms and its repeat, at the crystal's composition. r²SCAN relaxed the lowest candidates, and this is the lowest of those that ended soundly, or the simplest that ties with it."}, "in_the_perfect_crystal": [{"defect": "H on a site", "searched": {"PET-MAD": {"starts": 5, "forms": 1}, "r²SCAN": {"forms": 1}}, "forms": [{"form": "A", "H": {"neighbours_A": {"Rh": [1.81, 1.81, 1.81]}, "next_atom_beyond_those_A": 2.94, "Voronoi_volume_A3": 12.0, "from_the_nearest_Rh_site_A": 1.25, "Bader_charge_e": -0.11}, "over_the_lowest_form_eV": {"r²SCAN": 0.0}}], "lowest_form_over_the_lowest_state_of_H_here_eV": {"r²SCAN": 1.33, "PBEsol": 1.6, "RPBE": 1.29}}, {"defect": "H as an interstitial", "searched": {"PET-MAD": {"starts": 23, "forms": 2, "paths": 8}, "r²SCAN": {"forms": 2, "paths": 1}}, "forms": [{"form": "A", "H": {"neighbours_A": {"Rh": [1.94, 1.94, 1.94, 1.94, 1.94, 1.94]}, "next_atom_beyond_those_A": 3.3, "Voronoi_volume_A3": 7.3, "Bader_charge_e": -0.1}, "over_the_lowest_form_eV": {"r²SCAN": 0.0}}, {"form": "B", "H": {"neighbours_A": {"Rh": [1.74, 1.74, 1.74, 1.74]}, "next_atom_beyond_those_A": 3.16, "Voronoi_volume_A3": 8.3, "Bader_charge_e": -0.18}, "over_the_lowest_form_eV": {"r²SCAN": 0.24}}], "lowest_form_over_the_lowest_state_of_H_here_eV": {"r²SCAN": 0.0, "PBEsol": 0.0, "RPBE": 0.0}, "main_hops": [{"hop": 1, "between_forms": ["A", "B"], "atoms_that_move_A": [["H", 1.64]], "H_at_the_top": {"neighbours_A": {"Rh": [1.67, 1.67, 1.68]}, "next_atom_beyond_those_A": 2.21, "Voronoi_volume_A3": 8.2, "Bader_charge_e": -0.14}, "top_over_its_two_ends_eV": {"r²SCAN": [0.38, 0.14]}, "top_over_the_lowest_form_eV": {"r²SCAN": 0.38}}], "lowest_route_in_any_direction": {"hops_in_a_repeat": 2, "repeat_A": 2.69, "highest_hop": 1, "migration_barrier_eV": {"r²SCAN": 0.38, "PBEsol": 0.49, "RPBE": 0.37}}}], "at_the_boundary": [{"defect": "H on a site", "searched": {"PET-MAD": {"starts": 22, "forms": 9}, "r²SCAN": {"forms": 4}}, "forms": [{"form": "A", "H": {"height_A": 0.31, "neighbours_A": {"Rh": [1.73, 1.74]}, "next_atom_beyond_those_A": 2.66, "Voronoi_volume_A3": 12.7, "from_the_nearest_Rh_site_A": 1.08, "Bader_charge_e": -0.09}, "over_the_lowest_form_eV": {"r²SCAN": 0.0}}, {"form": "B", "H": {"height_A": 0.15, "neighbours_A": {"Rh": [1.9, 1.91, 1.98, 1.98]}, "next_atom_beyond_those_A": 3.14, "Voronoi_volume_A3": 12.5, "from_the_nearest_Rh_site_A": 1.6, "Bader_charge_e": -0.14}, "over_the_lowest_form_eV": {"r²SCAN": 0.03}}], "lowest_form_over_the_lowest_state_of_H_here_eV": {"r²SCAN": 1.34, "PBEsol": 1.52, "RPBE": 1.26}}, {"defect": "H as an interstitial", "searched": {"PET-MAD": {"starts": 68, "forms": 18, "paths": 208}, "r²SCAN": {"forms": 4, "paths": 4, "further_tops_looked_at": 24}}, "forms": [{"form": "A", "H": {"height_A": 0.28, "neighbours_A": {"Rh": [1.83, 1.84, 1.85, 2.02]}, "next_atom_beyond_those_A": 2.43, "Voronoi_volume_A3": 9.5, "Bader_charge_e": -0.12}, "over_the_lowest_form_eV": {"r²SCAN": 0.0}}, {"form": "B", "H": {"height_A": 0.77, "neighbours_A": {"Rh": [1.86, 1.86, 2.0, 2.03, 2.03]}, "next_atom_beyond_those_A": 2.57, "Voronoi_volume_A3": 8.6, "Bader_charge_e": -0.11}, "over_the_lowest_form_eV": {"r²SCAN": 0.05}}, {"form": "C", "H": {"height_A": 1.1, "neighbours_A": {"Rh": [1.86, 1.86, 1.99, 2.0, 2.17]}, "next_atom_beyond_those_A": 2.47, "Voronoi_volume_A3": 8.7, "Bader_charge_e": -0.07}, "over_the_lowest_form_eV": {"r²SCAN": 0.07}}], "lowest_form_over_the_lowest_state_of_H_here_eV": {"r²SCAN": 0.0, "PBEsol": 0.0, "RPBE": 0.0}, "main_hops": [{"hop": 1, "between_forms": ["A", "A"], "atoms_that_move_A": [["H", 0.67]], "H_at_the_top": {"height_A": 0.28, "neighbours_A": {"Rh": [1.83, 1.84, 1.85, 2.02]}, "next_atom_beyond_those_A": 2.43, "Voronoi_volume_A3": 9.5, "Bader_charge_e": -0.12}, "top": "Its higher end, as no barrier was found between the two.", "top_over_its_two_ends_eV": {"r²SCAN": [0.0, 0.0]}, "top_over_the_lowest_form_eV": {"r²SCAN": 0.0}}, {"hop": 2, "between_forms": ["A", "C"], "atoms_that_move_A": [["H", 1.36]], "H_at_the_top": {"height_A": 0.75, "neighbours_A": {"Rh": [1.82, 1.84]}, "next_atom_beyond_those_A": 2.14, "Voronoi_volume_A3": 9.0, "Bader_charge_e": -0.07}, "top_over_its_two_ends_eV": {"r²SCAN": [0.09, 0.02]}, "top_over_the_lowest_form_eV": {"r²SCAN": 0.09}}, {"hop": 3, "between_forms": ["A", "B"], "atoms_that_move_A": [["H", 1.4]], "H_at_the_top": {"height_A": 0.53, "neighbours_A": {"Rh": [1.77, 1.85]}, "next_atom_beyond_those_A": 2.19, "Voronoi_volume_A3": 9.0, "Bader_charge_e": -0.08}, "top_over_its_two_ends_eV": {"r²SCAN": [0.1, 0.05]}, "top_over_the_lowest_form_eV": {"r²SCAN": 0.1}}, {"hop": 4, "between_forms": ["A", "B"], "atoms_that_move_A": [["H", 2.85]], "H_at_the_top": {"height_A": 0.05, "neighbours_A": {"Rh": [1.64, 1.64, 1.67]}, "next_atom_beyond_those_A": 2.72, "Voronoi_volume_A3": 9.5, "Bader_charge_e": -0.15}, "top_over_its_two_ends_eV": {"r²SCAN": [0.63, 0.58]}, "top_over_the_lowest_form_eV": {"r²SCAN": 0.63}}], "lowest_route_along_[1-10]": {"hops_in_a_repeat": 3, "repeat_A": {"[1-10]": 2.69, "[11-1]": 0.0}, "highest_hop": 2, "migration_barrier_eV": {"r²SCAN": 0.09, "PBEsol": 0.03, "RPBE": 0.06}}, "lowest_route_along_[11-1]": {"hops_in_a_repeat": 4, "repeat_A": {"[1-10]": 0.0, "[11-1]": 6.58}, "highest_hop": 4, "migration_barrier_eV": {"r²SCAN": 0.63, "PBEsol": 0.74, "RPBE": 0.57}}}], "result": {"in the perfect crystal": {"carried_in_r²SCAN_by": "H as an interstitial", "activation_energy_eV": {"r²SCAN": 0.38, "PBEsol": 0.49, "RPBE": 0.37}}, "along [1-10]": {"carried_in_r²SCAN_by": "H as an interstitial", "activation_energy_eV": {"r²SCAN": 0.09, "PBEsol": 0.03, "RPBE": 0.06}}, "along [11-1]": {"carried_in_r²SCAN_by": "H as an interstitial", "activation_energy_eV": {"r²SCAN": 0.63, "PBEsol": 0.74, "RPBE": 0.57}}, "segregation_energy_eV_negative_if_bound": {"r²SCAN": -0.28, "PBEsol": -0.25, "RPBE": -0.22}, "easiest_top_over_the_lowest_state_in_the_perfect_crystal_eV": {"r²SCAN": -0.19, "PBEsol": -0.22, "RPBE": -0.16}, "easiest_direction_less_the_perfect_crystal_eV": {"r²SCAN": -0.28, "PBEsol": -0.46, "RPBE": -0.31}, "agreement": "The methods agree on the sign. In r²SCAN, PBEsol and RPBE the activation energy is lower along the boundary. They span 0.18 eV, or 39% of the largest.", "with_the_segregation_energy_counted": {"about": "That difference plus the segregation energy is the change in the activation energy of the flux of H, while it's dilute and in equilibrium with the perfect crystal. A strongly bound one soon fills its sites, and then gains less.", "easiest_direction_less_the_perfect_crystal_eV": {"r²SCAN": -0.57, "PBEsol": -0.71, "RPBE": -0.53}, "agreement": "The methods agree on the sign. In r²SCAN, PBEsol and RPBE that flux has a lower activation energy along the boundary. They span 0.18 eV, or 25% of the largest."}, "log10_rates": {"about": "The common logarithm of (kT/h) exp(−E/kT), per second, with that activation energy as E. The prefactor is assumed, and entropies and correlation are left out, so it may be off by a few powers of ten.", "at_100_C": {"easiest direction": {"r²SCAN": 11.7, "PBEsol": 12.5, "RPBE": 12.1, "spread": 0.8}, "perfect crystal": {"r²SCAN": 7.8, "PBEsol": 6.3, "RPBE": 7.9, "spread": 1.6}}, "at_400_C": {"easiest direction": {"r²SCAN": 12.5, "PBEsol": 12.9, "RPBE": 12.7, "spread": 0.4}, "perfect crystal": {"r²SCAN": 10.3, "PBEsol": 9.5, "RPBE": 10.4, "spread": 0.9}}}}, "structures": {"of": "H as an interstitial, at the boundary, relaxed in r²SCAN", "cell_A": [[5.3749, 6.5829, 0.0], [-5.3749, 6.5829, 0.0], [0.0, 0.0, 25.2378]], "boundary_at_z_A": 12.62, "symbols": "Rh Rh Rh Rh Rh Rh Rh Rh Rh Rh Rh Rh Rh Rh Rh Rh Rh Rh Rh Rh Rh Rh Rh Rh Rh Rh Rh Rh Rh Rh Rh Rh Rh Rh Rh Rh Rh Rh Rh Rh Rh Rh Rh Rh Rh Rh Rh Rh Rh Rh Rh Rh Rh Rh Rh Rh Rh Rh Rh Rh Rh Rh Rh Rh Rh Rh Rh Rh Rh Rh Rh Rh Rh Rh Rh Rh Rh Rh Rh Rh Rh Rh Rh Rh Rh Rh Rh Rh Rh Rh Rh Rh Rh Rh Rh Rh Rh Rh Rh Rh Rh Rh Rh Rh Rh Rh Rh Rh Rh Rh Rh Rh Rh Rh Rh Rh Rh Rh Rh Rh Rh Rh Rh Rh Rh Rh Rh Rh H", "lowest_form_A": [[-2.02, 8.16, 0.53], [-0.67, 12.62, 1.35], [-2.02, 10.4, 1.97], [-2.02, 7.1, 23.27], [-0.67, 9.33, 23.89], [-2.02, 11.45, 24.7], [0.67, 1.58, 0.53], [2.02, 6.04, 1.35], [0.67, 3.81, 1.97], [0.67, 0.52, 23.27], [2.02, 2.74, 23.89], [0.67, 4.87, 24.7], [0.67, 8.16, 0.53], [2.02, 12.62, 1.35], [0.67, 10.4, 1.97], [0.67, 7.1, 23.27], [2.02, 9.33, 23.89], [0.67, 11.45, 24.7], [3.36, 8.16, 0.53], [4.7, 12.62, 1.35], [3.36, 10.4, 1.97], [3.36, 7.1, 23.27], [4.7, 9.33, 23.89], [3.36, 11.45, 24.7], [-0.67, 8.23, 2.81], [-2.02, 12.61, 3.64], [-0.67, 10.42, 4.33], [-2.02, 8.23, 5.14], [-0.68, 12.63, 5.95], [-2.02, 10.42, 6.66], [-0.67, 8.23, 7.47], [-2.02, 12.63, 8.28], [-0.67, 10.44, 8.97], [-2.01, 8.24, 9.8], [-0.68, 12.66, 10.64], [-2.02, 10.44, 11.26], [-0.67, 8.3, 12.09], [-0.68, 11.56, 13.16], [-2.0, 7.12, 13.98], [-0.67, 9.34, 14.6], [-2.02, 11.51, 15.44], [-0.67, 7.13, 16.26], [-2.02, 9.32, 16.96], [-0.68, 11.51, 17.77], [-2.02, 7.12, 18.58], [-0.67, 9.32, 19.29], [-2.02, 11.51, 20.09], [-0.67, 7.12, 20.9], [-2.02, 9.31, 21.6], [-0.67, 11.52, 22.42], [2.02, 1.65, 2.81], [0.67, 6.02, 3.64], [2.01, 3.84, 4.33], [0.67, 1.65, 5.14], [2.01, 6.04, 5.95], [0.67, 3.84, 6.66], [2.01, 1.65, 7.47], [0.67, 6.05, 8.28], [2.01, 3.86, 8.97], [0.66, 1.66, 9.8], [2.01, 6.07, 10.65], [0.67, 3.85, 11.26], [2.02, 1.76, 12.1], [2.01, 4.98, 13.16], [0.66, 0.54, 13.98], [2.01, 2.76, 14.61], [0.67, 4.93, 15.44], [2.01, 0.55, 16.27], [0.67, 2.74, 16.96], [2.01, 4.93, 17.77], [0.67, 0.54, 18.58], [2.01, 2.74, 19.29], [0.67, 4.93, 20.09], [2.02, 0.54, 20.9], [0.67, 2.72, 21.6], [2.02, 4.93, 22.42], [2.02, 8.23, 2.81], [0.67, 12.61, 3.64], [2.01, 10.42, 4.33], [0.67, 8.23, 5.15], [2.01, 12.63, 5.95], [0.67, 10.42, 6.66], [2.01, 8.23, 7.47], [0.67, 12.63, 8.27], [2.01, 10.44, 8.97], [0.67, 8.24, 9.8], [2.02, 12.63, 10.61], [0.66, 10.42, 11.26], [2.01, 8.3, 12.09], [2.02, 11.52, 13.17], [0.67, 7.12, 13.96], [2.01, 9.33, 14.61], [0.67, 11.5, 15.45], [2.01, 7.13, 16.27], [0.67, 9.32, 16.96], [2.01, 11.51, 17.77], [0.67, 7.12, 18.57], [2.01, 9.32, 19.29], [0.67, 11.51, 20.09], [2.02, 7.12, 20.91], [0.67, 9.31, 21.6], [2.02, 11.52, 22.42], [4.7, 8.23, 2.81], [3.36, 12.61, 3.64], [4.7, 10.42, 4.33], [3.36, 8.23, 5.15], [4.7, 12.63, 5.95], [3.36, 10.42, 6.66], [4.7, 8.23, 7.47], [3.36, 12.64, 8.27], [4.7, 10.44, 8.97], [3.36, 8.24, 9.8], [4.7, 12.65, 10.65], [3.36, 10.42, 11.26], [4.69, 8.31, 12.09], [4.7, 11.57, 13.16], [3.35, 7.12, 13.96], [4.7, 9.34, 14.6], [3.36, 11.51, 15.45], [4.7, 7.13, 16.26], [3.36, 9.32, 16.96], [4.7, 11.51, 17.77], [3.36, 7.12, 18.58], [4.7, 9.32, 19.29], [3.36, 11.51, 20.09], [4.7, 7.12, 20.9], [3.36, 9.31, 21.6], [4.7, 11.52, 22.42], [1.68, -0.02, 12.34]], "top_of_the_easiest_route_A": [[-2.02, 8.16, 0.53], [-0.67, 12.62, 1.35], [-2.02, 10.4, 1.97], [-2.02, 7.1, 23.27], [-0.67, 9.33, 23.89], [-2.02, 11.45, 24.7], [0.67, 1.58, 0.53], [2.02, 6.04, 1.35], [0.67, 3.81, 1.97], [0.67, 0.52, 23.27], [2.02, 2.74, 23.89], [0.67, 4.87, 24.7], [0.67, 8.16, 0.53], [2.02, 12.62, 1.35], [0.67, 10.4, 1.97], [0.67, 7.1, 23.27], [2.02, 9.33, 23.89], [0.67, 11.45, 24.7], [3.36, 8.16, 0.53], [4.7, 12.62, 1.35], [3.36, 10.4, 1.97], [3.36, 7.1, 23.27], [4.7, 9.33, 23.89], [3.36, 11.45, 24.7], [-0.67, 8.23, 2.81], [-2.02, 12.61, 3.64], [-0.67, 10.42, 4.33], [-2.02, 8.23, 5.15], [-0.67, 12.63, 5.95], [-2.02, 10.42, 6.66], [-0.67, 8.23, 7.47], [-2.02, 12.63, 8.28], [-0.67, 10.45, 8.97], [-2.01, 8.24, 9.8], [-0.68, 12.65, 10.65], [-2.02, 10.43, 11.26], [-0.68, 8.3, 12.09], [-0.68, 11.55, 13.16], [-2.01, 7.11, 13.97], [-0.68, 9.33, 14.6], [-2.02, 11.51, 15.44], [-0.67, 7.13, 16.26], [-2.02, 9.32, 16.96], [-0.68, 11.51, 17.77], [-2.02, 7.12, 18.58], [-0.67, 9.32, 19.29], [-2.02, 11.51, 20.09], [-0.67, 7.12, 20.9], [-2.02, 9.31, 21.6], [-0.67, 11.52, 22.42], [2.02, 1.65, 2.81], [0.67, 6.02, 3.64], [2.02, 3.84, 4.33], [0.67, 1.65, 5.14], [2.01, 6.04, 5.95], [0.67, 3.84, 6.66], [2.02, 1.65, 7.46], [0.67, 6.05, 8.28], [2.02, 3.86, 8.97], [0.67, 1.67, 9.78], [2.02, 6.07, 10.65], [0.67, 3.86, 11.26], [2.02, 1.75, 12.1], [2.01, 4.98, 13.16], [0.67, 0.53, 13.97], [2.01, 2.75, 14.61], [0.67, 4.92, 15.44], [2.02, 0.55, 16.26], [0.67, 2.74, 16.96], [2.01, 4.92, 17.77], [0.67, 0.53, 18.57], [2.01, 2.74, 19.29], [0.67, 4.93, 20.09], [2.02, 0.54, 20.9], [0.67, 2.72, 21.6], [2.02, 4.93, 22.42], [2.02, 8.23, 2.81], [0.67, 12.61, 3.64], [2.02, 10.42, 4.33], [0.67, 8.24, 5.15], [2.02, 12.63, 5.95], [0.67, 10.42, 6.66], [2.01, 8.24, 7.47], [0.67, 12.63, 8.27], [2.01, 10.45, 8.97], [0.67, 8.24, 9.8], [2.02, 12.64, 10.65], [0.67, 10.42, 11.27], [2.01, 8.3, 12.09], [2.02, 11.54, 13.17], [0.67, 7.11, 13.96], [2.01, 9.33, 14.6], [0.67, 11.5, 15.45], [2.01, 7.13, 16.26], [0.67, 9.32, 16.96], [2.01, 11.51, 17.77], [0.67, 7.12, 18.57], [2.01, 9.32, 19.29], [0.67, 11.51, 20.09], [2.02, 7.12, 20.9], [0.67, 9.31, 21.6], [2.02, 11.52, 22.42], [4.7, 8.23, 2.81], [3.36, 12.61, 3.64], [4.7, 10.42, 4.33], [3.36, 8.23, 5.15], [4.7, 12.63, 5.95], [3.36, 10.42, 6.66], [4.7, 8.24, 7.47], [3.36, 12.64, 8.27], [4.7, 10.45, 8.97], [3.35, 8.24, 9.8], [4.7, 12.65, 10.65], [3.36, 10.42, 11.26], [4.69, 8.32, 12.09], [4.7, 11.57, 13.16], [3.35, 7.11, 13.96], [4.7, 9.34, 14.6], [3.36, 11.5, 15.44], [4.7, 7.13, 16.26], [3.36, 9.32, 16.96], [4.7, 11.51, 17.77], [3.36, 7.12, 18.57], [4.7, 9.32, 19.29], [3.36, 11.51, 20.09], [4.7, 7.12, 20.9], [3.36, 9.31, 21.6], [4.7, 11.52, 22.42], [0.94, 0.28, 11.87]]}, "run_times": ["search for forms and paths on the learned potential PET-MAD, 13 runs (108 to 129 atoms): 2 to 698 s each on 8 vCPUs (AMD EPYC, Intel Xeon).", "search for forms and paths on the learned potential PET-MAD (129 atoms): 1,577 s on 16 vCPUs (AMD EPYC).", "r²SCAN relaxations of forms, paths and saddles in the DFT code, 32 runs (108 to 129 atoms): 148 to 2,552 s each on 8 vCPUs (AMD EPYC, Intel Xeon).", "r²SCAN single point, with a search for lower electronic states, in the DFT code, 3 runs (108 to 128 atoms): 38 to 63 s each on one H100.", "PBEsol stresses of the perfect crystal, for its lattice, in the DFT code (1 atoms): 6 s on 16 vCPUs (AMD EPYC).", "PBEsol single point, with a search for lower electronic states, in the DFT code, 9 runs (108 to 129 atoms): 21 to 35 s each on one H100.", "RPBE stresses of the perfect crystal, for its lattice, in the DFT code (1 atoms): 5 s on 16 vCPUs (AMD EPYC).", "RPBE single point, with a search for lower electronic states, in the DFT code, 9 runs (108 to 129 atoms): 22 to 37 s each on one H100.", "r²SCAN single point, with a search for lower electronic states, in the DFT code, 11 runs (108 to 129 atoms): 302 to 1,339 s each on 16 vCPUs (AMD EPYC, AMD EPYC 9R45, Intel Xeon).", "PBEsol single point, with a search for lower electronic states, in the DFT code (128 atoms): 514 s on 16 vCPUs (AMD EPYC).", "RPBE single point, with a search for lower electronic states, in the DFT code (128 atoms): 866 s on 16 vCPUs (Intel Xeon).", "PBEsol single point, with a search for lower electronic states, in the DFT code (108 atoms): 21 s on one H200.", "RPBE single point, with a search for lower electronic states, in the DFT code (108 atoms): 22 s on one H200."]}